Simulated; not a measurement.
{"material": "P4/mmm BaNb₄O₆(001) on P-4m2 AlInP₂(100) [zincblende (110)]", "family": "metals on semiconductors and insulators", "design": {"substrate": "AlInP2", "film": "BaNb4O6", "fit": 1}, "method": "One abrupt interface between two stoichiometric slabs in vacuum, at 0 K, with the film strained to the substrate. Indices are on the axes of each space group's standard setting. Each crystal was relaxed beforehand in r²SCAN+rVV10 in VASP. The learned potential PET-MAD ranked its faces and endings, and with D3 chose the arrangement, and but for magnetic metals and some other magnets set the film's thinning and inner displacements and each slab's far face, which DFT holds as they are. r²SCAN+rVV10 in our DFT code (PAW, 480 eV, dipole correction) relaxed up to 6 Å on each side of the interface, and the same atoms of each slab alone, for up to three pairs of endings. The values are those of the pair with the highest work of separation less the cost of its two cuts, which is the potential's less what the bare slabs gain in DFT. Band edges are those of the unstrained bulk crystals in HSE06, plus any spin–orbit shift from r²SCAN in VASP, lined up by the atoms' potentials in each slab's middle, and followed to the interface along any field there.", "check_against_measurements": {"summary": "The barriers were compared with published measurements on 249 pairs, whatever face was measured and with a pair's two barriers related by its measured gap, and were 0.45 eV off for electrons and 0.53 for holes (root mean square), with the largest misses on wide gaps. Their differences between two substrates under one metal beat predicting none, though for electrons only narrowly without the gaps of over 5 eV, but those between two metals on one substrate didn't: they were 0.44 eV off against 0.38, though 70% of those measured at 0.2 eV or more had the right sign. The works were compared with those of 62 pairs, mostly from liquid drops on ceramics or glass and then raised by 28% (the median by which the solid metals' calculated surface energies exceed their liquids' measured surface tensions), and were 0.76 J/m² too high on average, most of all on nitrides, SiC and diamond, and their differences were worse than predicting none (1.04 against 0.54 J/m²). The dipole is unchecked. Where two metals' barriers were calculated to differ by 0.65 eV or more, the measured difference was typically a third of that, so a ranking of metals is the calculation's, and may not hold in real contacts. The 25 electron barriers that were calculated at 0.6 eV or less, with 1.5 eV or more for holes, were 0.5 eV too low on average. About a fifth of the library was added after this comparison: most of its magnets, ordered alloys and semimetals, every crystal of over 24 atoms, and those with Pr, Nd or a noble gas. Eleven electron barriers with those metals, seven of them Cr's, were then 0.77 eV off, or 0.43 without Cr on BN, which was 2.2 eV too low. Three more were stopped unfinished.", "properties": {"electron barrier": {"bar": "missed, with an error in a change of substrate of 0.63 eV, against a bar of 0.40 and 1.31 for predicting no change", "least_change_taken_as_resolved": "0.65 eV"}, "hole barrier": {"bar": "missed, with an error in a change of substrate of 0.80 eV, against a bar of 0.40 and 1.71 for predicting no change", "least_change_taken_as_resolved": "0.8 eV"}}, "failed": {"a barrier's change between two metals on one substrate": "an error of 0.44 eV, against a bar of 0.40 and 0.38 for predicting no change", "work of separation": "an error in a change of 1.04 J/m², against a bar of 0.45 and 0.54 for predicting no change"}}, "known_limit": "Against measurements of liquid metals on crystals with a gap, this method's works of separation did worse than predicting no change. They are those of ideal, clean faces, and can be many times the measured ones, above all on diamond, SiC and nitrides.", "warnings": ["Under this face, AlInP₂'s ordered cell has planes with unlike shares of In and Al, where a random alloy's are alike. So its bare levels and the values belong to this ordering and ending, and needn't be the alloy's.", "AlInP₂ is a small ordered cell, which stands for a crystal whose mixed atoms are usually disordered. Its gap and band edges may differ from a random one's by a few tenths of an eV.", "Nothing tests how far the two crystals would react in time, or whether this interface could be grown. Other faces, endings or oxygen contents can give very different values."], "substrate": {"formula": "AlInP2", "space_group": "P-4m2", "lattice_lengths_A": [4.0, 4.0, 5.688], "face": "(100)", "cells_in_the_ending": 1, "outer_planes_before_relaxing": "InP, AlP at 2.0 Å", "on_the_relaxed_bare_face": "each element's outermost atom lies at a depth of 0.0 Å for P, 0.6 Å for In and 2.1 Å for Al", "hse06_gap_eV": 2.19, "r2scan_rvv10_gap_without_spin_orbit_coupling_eV": 1.84, "spin_orbit_coupling_included": true, "bare_ionisation_energy_eV": 5.78, "bare_electron_affinity_eV": 3.59}, "film": {"formula": "BaNb4O6", "space_group": "P4/mmm", "lattice_lengths_A": [4.181, 4.181, 8.195], "face": "(001)", "cells_in_the_ending": 1, "outer_planes_before_relaxing": "NbO₂, Nb₂O at 2.1 Å", "on_the_relaxed_bare_face": "each element's outermost atom lies at a depth of 0.0 Å for O, 0.1 Å for Nb and 6.2 Å for Ba", "note": "The lattice lengths are the unstrained crystal's, and the bare levels the strained film's.", "bare_work_function_eV": 3.02}, "fit": "4 cells of BaNb₄O₆(001) on 3 of AlInP₂(100), with [110] along [001], in 68.2 Å² and 148 atoms; the film is strained by +1.5% and −3.8% in the plane and +1.0% along its normal", "values": {"electron_barrier_eV": 1.1, "hole_barrier_eV": 1.09, "work_of_separation_J_per_m2": 0.78, "shortest_distance_across_A": 2.72, "interface_dipole_eV": -1.67}, "standard_errors": {"electron_barrier_eV": 0.02, "hole_barrier_eV": 0.02, "interface_dipole_eV": 0.06, "shortest_distance_across_A": 0.02}, "definitions": {"electron_barrier_eV": "The substrate's conduction edge less the Fermi level.", "hole_barrier_eV": "The Fermi level less the substrate's valence edge.", "work_of_separation_J_per_m2": "The energy to part the interface into two relaxed slabs, with the film still strained.", "shortest_distance_across_A": "The shortest distance between an atom of the substrate and one of the film.", "interface_dipole_eV": "How far joining raises the film's levels against the substrate's, from where a common vacuum level puts them.", "standard_errors": "Rough allowances for tied endings, a field in a slab, charge in r²SCAN's bands or a semimetal's gap on the k-mesh. They aren't statistical, and leave out the method's own error."}, "search": ["the learned potential PET-MAD, with D3's dispersion, relaxed 32 placings of 4 pairs of endings, and has a work of separation of 0.79 J/m² for this one", "AlInP₂ ends, before relaxing and in one cell of its face, in InP, AlP at 2.0 Å", "BaNb₄O₆ ends, before relaxing and in one cell of its face, in NbO₂, Nb₂O at 2.1 Å", "AlInP₂'s indices are on its ordered cell's axes, and its (100) is the (110) face of its parent zincblende"], "other_endings": ["in the same DFT with AlInP₂ ending in AlP, InP at 2.0 Å, which ranks 0.01 J/m² behind: electron barrier 1.06 eV, hole barrier 1.13 eV, dipole −1.80 eV and work of separation 0.77 J/m², with a bare ionisation energy of 5.94 eV for AlInP₂ and Nb–P nearest across (its joined cell's furthest atom, of Al, moved 0.60 Å)", "in the same DFT with AlInP₂ ending in AlP, InP at 2.0 Å and BaNb₄O₆ ending in BaO, NbO₂ at 2.0 Å, which ranks 0.11 J/m² behind: electron barrier 0.43 eV, hole barrier 1.76 eV, dipole −3.15 eV and work of separation 0.67 J/m², with a bare ionisation energy of 5.94 eV for AlInP₂, a bare work function of 1.04 eV for BaNb₄O₆ and Ba–P nearest across (its joined cell's furthest atom, of Al, moved 0.79 Å)", "another pair of endings ties with the first, in this ranking or in the potential's alone, so its values could have come first"], "bonding": "shortest distance across 2.72 Å (Nb–P, the film's atom first); contacts within 1.17 times their covalent radii and 0.7 Å of both atoms' shortest: Nb–P 2.9 per nm² at 2.72 Å, Nb–In 1.5 per nm² at 2.87 Å", "structure": {"cell_A": [[0.0, 5.688, 0.0], [-11.999, 0.0, 0.0], [0.0, 0.0, 50.4]], "symbols": "Al P In P Al P In P Al P In P Al P In P Al P In P Al P In P Al P In P Al P In P Al P In P Al P In P Al P In P Al P In P Al P In P Al P In P Al P In P Ba O O O Nb Nb Nb O Nb O O Ba O O O Nb Nb Nb O Nb O O Ba O O O Nb Nb Nb O Nb O O Ba O O O Nb Nb Nb O Nb O O Ba O O O Nb Nb Nb O Nb O O Ba O O O Nb Nb Nb O Nb O O Ba O O O Nb Nb Nb O Nb O O Ba O O O Nb Nb Nb O Nb O O", "substrate_atoms": 60, "positions_from_the_learned_potential_A": [[-6.0, 2.47, 8.16], [-8.0, 1.45, 7.48], [-8.0, 0.02, 9.61], [-6.0, 4.16, 9.78], [-6.0, 2.83, 11.75], [-8.0, 1.53, 11.7], [-8.0, 0.0, 13.72], [-6.0, 4.14, 13.72], [-6.0, 2.84, 15.72], [-8.0, 1.55, 15.72], [-8.0, 0.0, 17.72], [-6.0, 4.14, 17.72], [-6.0, 2.84, 19.72], [-8.0, 1.55, 19.72], [-8.02, 5.68, 21.69], [-6.0, 4.14, 21.7], [-6.0, 2.87, 23.71], [-8.0, 1.57, 23.7], [-7.96, 5.36, 25.3], [-6.0, 3.95, 25.79], [-2.0, 2.47, 8.16], [-4.0, 1.45, 7.48], [-4.0, 0.02, 9.61], [-2.0, 4.16, 9.78], [-2.0, 2.83, 11.75], [-4.0, 1.53, 11.7], [-4.0, 0.0, 13.72], [-2.0, 4.14, 13.72], [-2.0, 2.84, 15.72], [-4.0, 1.55, 15.72], [-4.0, 0.0, 17.72], [-2.0, 4.14, 17.72], [-2.0, 2.84, 19.72], [-4.0, 1.55, 19.72], [-3.98, 5.67, 21.69], [-1.99, 4.11, 21.74], [-1.98, 2.82, 23.77], [-4.01, 1.57, 23.7], [-4.05, 5.36, 25.3], [-2.05, 4.02, 25.78], [-10.0, 2.47, 8.16], [-0.0, 1.45, 7.48], [-12.0, 0.02, 9.61], [-10.0, 4.16, 9.78], [-10.0, 2.83, 11.75], [-12.0, 1.53, 11.7], [0.0, 0.0, 13.72], [-10.0, 4.14, 13.72], [-10.0, 2.84, 15.72], [0.0, 1.55, 15.72], [0.0, 0.0, 17.72], [-10.0, 4.14, 17.72], [-10.0, 2.84, 19.72], [0.0, 1.55, 19.72], [-0.0, 0.0, 21.74], [-10.01, 4.11, 21.74], [-10.03, 2.82, 23.77], [-0.0, 1.5, 23.78], [-0.01, 5.58, 25.79], [-9.96, 4.02, 25.79], [-0.0, 3.74, 42.82], [-0.02, 0.89, 42.92], [-10.51, 5.16, 40.94], [-1.51, 5.16, 40.94], [-0.01, 0.9, 40.86], [-10.5, 5.16, 38.8], [-1.5, 5.16, 38.8], [-0.01, 3.74, 38.83], [-0.01, 0.89, 36.77], [-10.51, 5.16, 36.68], [-1.51, 5.16, 36.69], [-0.01, 3.74, 34.67], [-0.01, 0.89, 34.67], [-10.5, 5.17, 32.7], [-1.51, 5.16, 32.7], [-0.01, 0.89, 32.62], [-10.49, 5.14, 30.56], [-1.51, 5.15, 30.56], [-0.0, 3.73, 30.67], [-0.01, 0.91, 28.54], [-10.52, 5.18, 28.53], [-1.49, 5.17, 28.53], [-6.0, 3.74, 42.82], [-6.02, 0.89, 42.92], [-4.51, 5.16, 40.94], [-7.51, 5.16, 40.94], [-6.01, 0.9, 40.86], [-4.5, 5.16, 38.8], [-7.5, 5.16, 38.8], [-6.01, 3.74, 38.83], [-6.01, 0.89, 36.77], [-4.51, 5.16, 36.68], [-7.51, 5.16, 36.69], [-6.0, 3.74, 34.67], [-6.01, 0.89, 34.67], [-4.51, 5.16, 32.63], [-7.5, 5.16, 32.63], [-6.0, 0.89, 32.58], [-4.52, 5.17, 30.46], [-7.48, 5.18, 30.46], [-6.0, 3.74, 30.57], [-6.0, 0.91, 28.45], [-4.46, 5.18, 28.41], [-7.55, 5.17, 28.41], [-3.0, 0.9, 42.82], [-3.02, 3.73, 42.92], [-1.51, 2.32, 40.94], [-4.51, 2.32, 40.94], [-3.01, 3.74, 40.86], [-1.5, 2.31, 38.8], [-4.5, 2.32, 38.8], [-3.01, 0.89, 38.83], [-3.01, 3.74, 36.77], [-1.51, 2.32, 36.68], [-4.51, 2.32, 36.69], [-3.01, 0.89, 34.67], [-3.01, 3.74, 34.67], [-1.51, 2.31, 32.68], [-4.51, 2.32, 32.63], [-3.02, 3.74, 32.6], [-1.52, 2.32, 30.54], [-4.52, 2.3, 30.45], [-3.01, 0.89, 30.62], [-2.93, 3.73, 28.43], [-1.48, 2.3, 28.47], [-4.47, 2.3, 28.39], [-9.0, 0.9, 42.82], [-9.02, 3.73, 42.92], [-7.51, 2.32, 40.94], [-10.51, 2.32, 40.94], [-9.01, 3.74, 40.86], [-7.5, 2.31, 38.8], [-10.5, 2.32, 38.8], [-9.01, 0.89, 38.83], [-9.01, 3.74, 36.77], [-7.51, 2.32, 36.68], [-10.51, 2.32, 36.69], [-9.0, 0.89, 34.67], [-9.01, 3.74, 34.67], [-7.5, 2.32, 32.63], [-10.5, 2.31, 32.68], [-8.99, 3.74, 32.6], [-7.48, 2.29, 30.45], [-10.48, 2.33, 30.54], [-8.99, 0.89, 30.62], [-9.07, 3.73, 28.42], [-7.53, 2.3, 28.39], [-10.53, 2.3, 28.47]], "relaxed_positions_A": [[-6.0, 2.47, 8.16], [-8.0, 1.45, 7.48], [-8.0, 0.02, 9.61], [-6.0, 4.16, 9.78], [-6.0, 2.83, 11.75], [-8.0, 1.53, 11.7], [-8.0, 0.0, 13.72], [-6.0, 4.14, 13.72], [-6.0, 2.84, 15.72], [-8.0, 1.55, 15.72], [-8.0, 0.0, 17.72], [-6.0, 4.14, 17.72], [-6.0, 2.84, 19.72], [-8.0, 1.55, 19.72], [-8.02, 5.68, 21.7], [-6.0, 4.15, 21.69], [-6.0, 2.88, 23.7], [-7.99, 1.57, 23.71], [-7.95, 5.37, 25.31], [-6.0, 3.93, 25.8], [-2.0, 2.47, 8.16], [-4.0, 1.45, 7.48], [-4.0, 0.02, 9.61], [-2.0, 4.16, 9.78], [-2.0, 2.83, 11.75], [-4.0, 1.53, 11.7], [-4.0, 0.0, 13.72], [-2.0, 4.14, 13.72], [-2.0, 2.84, 15.72], [-4.0, 1.55, 15.72], [-4.0, 0.0, 17.72], [-2.0, 4.14, 17.72], [-2.0, 2.84, 19.72], [-4.0, 1.55, 19.72], [-3.98, 5.68, 21.7], [-1.99, 4.11, 21.75], [-1.98, 2.82, 23.79], [-4.01, 1.57, 23.71], [-4.05, 5.37, 25.31], [-2.05, 4.03, 25.82], [-10.0, 2.47, 8.16], [-0.0, 1.45, 7.48], [-12.0, 0.02, 9.61], [-10.0, 4.16, 9.78], [-10.0, 2.83, 11.75], [-12.0, 1.53, 11.7], [0.0, 0.0, 13.72], [-10.0, 4.14, 13.72], [-10.0, 2.84, 15.72], [0.0, 1.55, 15.72], [0.0, 0.0, 17.72], [-10.0, 4.14, 17.72], [-10.0, 2.84, 19.72], [0.0, 1.55, 19.72], [-0.0, 0.0, 21.75], [-10.01, 4.11, 21.75], [-10.02, 2.82, 23.79], [-0.0, 1.5, 23.79], [-0.0, 5.6, 25.81], [-9.96, 4.03, 25.82], [0.0, 3.78, 42.79], [-0.02, 0.93, 42.88], [-10.5, 5.2, 40.9], [-1.51, 5.2, 40.9], [-0.0, 0.94, 40.82], [-10.5, 5.2, 38.76], [-1.5, 5.2, 38.76], [-0.0, 3.78, 38.79], [-0.0, 0.93, 36.73], [-10.5, 5.2, 36.65], [-1.5, 5.2, 36.65], [-0.0, 3.78, 34.63], [-0.0, 0.93, 34.63], [-10.49, 5.21, 32.65], [-1.51, 5.21, 32.65], [-0.0, 0.94, 32.55], [-10.49, 5.19, 30.52], [-1.51, 5.19, 30.52], [-0.0, 3.77, 30.57], [-0.0, 0.97, 28.48], [-10.52, 5.22, 28.48], [-1.48, 5.22, 28.48], [-6.0, 3.78, 42.79], [-6.02, 0.93, 42.88], [-4.5, 5.2, 40.9], [-7.5, 5.2, 40.9], [-6.0, 0.94, 40.82], [-4.5, 5.2, 38.76], [-7.5, 5.2, 38.76], [-6.0, 3.78, 38.79], [-6.0, 0.93, 36.73], [-4.5, 5.2, 36.65], [-7.5, 5.2, 36.65], [-6.0, 3.78, 34.63], [-6.0, 0.93, 34.63], [-4.51, 5.2, 32.59], [-7.49, 5.2, 32.59], [-6.0, 0.93, 32.52], [-4.51, 5.21, 30.42], [-7.49, 5.21, 30.42], [-6.0, 3.78, 30.49], [-6.0, 0.97, 28.42], [-4.46, 5.23, 28.38], [-7.54, 5.23, 28.38], [-3.0, 0.94, 42.79], [-3.02, 3.77, 42.88], [-1.5, 2.36, 40.9], [-4.5, 2.36, 40.9], [-3.0, 3.78, 40.82], [-1.5, 2.35, 38.76], [-4.5, 2.36, 38.76], [-3.0, 0.93, 38.79], [-3.0, 3.78, 36.73], [-1.5, 2.36, 36.65], [-4.5, 2.36, 36.65], [-3.0, 0.93, 34.63], [-3.0, 3.78, 34.63], [-1.51, 2.36, 32.65], [-4.51, 2.36, 32.6], [-3.01, 3.78, 32.54], [-1.53, 2.37, 30.52], [-4.52, 2.35, 30.45], [-3.01, 0.93, 30.54], [-2.92, 3.78, 28.39], [-1.47, 2.35, 28.46], [-4.47, 2.36, 28.4], [-9.0, 0.94, 42.79], [-9.02, 3.77, 42.88], [-7.5, 2.36, 40.9], [-10.5, 2.36, 40.9], [-9.0, 3.78, 40.82], [-7.5, 2.35, 38.76], [-10.5, 2.36, 38.76], [-9.0, 0.93, 38.79], [-9.0, 3.78, 36.73], [-7.5, 2.36, 36.65], [-10.5, 2.36, 36.65], [-9.0, 0.93, 34.63], [-9.0, 3.78, 34.63], [-7.49, 2.36, 32.6], [-10.5, 2.36, 32.65], [-8.99, 3.78, 32.54], [-7.49, 2.35, 30.45], [-10.48, 2.37, 30.52], [-8.99, 0.93, 30.54], [-9.08, 3.78, 28.39], [-7.53, 2.36, 28.4], [-10.53, 2.35, 28.46]], "largest_force_eV_per_A": 0.044}, "run_times": ["structure search with the learned potential PET-MAD and D3 (148 atoms): 227 s on 16 vCPUs (Intel Xeon).", "r²SCAN+rVV10 potentials and edges of a bulk crystal in our DFT code (4 atoms): 5 s on 16 vCPUs (AMD EPYC).", "HSE06 band edges of a bulk crystal in our DFT code (4 atoms): 7 s on 16 vCPUs (AMD EPYC).", "r²SCAN+rVV10 relaxation of a slab in our DFT code, 7 runs (60 to 148 atoms): 58 to 894 s each on 16 vCPUs (Intel Xeon).", "r²SCAN+rVV10 single point of a slab in our DFT code, 3 runs (148 atoms): 150 to 526 s each on 60 vCPUs (AMD EPYC, Intel Xeon).", "r²SCAN+rVV10 single point of a slab in our DFT code, 4 runs (60 to 88 atoms): 62 to 156 s each on 16 vCPUs (Intel Xeon)."]}